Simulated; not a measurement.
{"property": "nucleation of a metal on a surface: a small cluster, flat against heaped", "metal": "Mo", "atoms": 2, "substrate": "bare WC(0001), ending in W", "series": ["Mo clusters on bare WC(0001), ending in W, by the number of atoms", "Clusters of 2 atoms on bare WC(0001), ending in W, by the metal", "Clusters of 2 Mo atoms, by the substrate"], "slab": "The slab was cut from the bulk crystal, with 7 atomic layers, and W outermost on both sides. The lowest 3 are held at the bulk's places. Its cell has 84 atoms.", "method": "Plane-wave PAW DFT, with a dipole correction, a 3×3 k-mesh and 0.15 eV of Gaussian smearing, from which the energies are extrapolated to none. r²SCAN+rVV10 (cutoff 450 eV) chose the structures. RPBE (420 eV) and PBEsol (420 eV) relaxed those again wherever they give a value, with no wider search. All are on r²SCAN+rVV10's lattice. In the DFT code each final energy had a search for lower electronic states with collinear spins, which doesn't try every magnetic order. There is no spin–orbit, zero-point or thermal term, and no vibrations were calculated. The free atom is in each method's lowest state, which needn't be the real atom's.", "search": "The learned potentials PET-MAD-S v1.6.0 and PET-OMat-S v1.0.0 (with D3) and a third one relaxed 350 random, grown and altered starts, and any that split or came within 4.3 Å of its periodic image was dropped. r²SCAN+rVV10 at 450 eV on a 2×2 k-mesh shifted off Γ began to relax 8 of their low structures, and went on with 3, of which 2 had the full settings. A potential also chose some of the relaxations' steps, but every structure here ends on DFT's own forces (at most 0.06 eV/Å, or 0.08 in the other relaxed methods).", "definitions": "A cluster is heaped if an atom sits on top of others, or stands over 1.2 Å above one and clearly further from the slab, so an upright one counts. Any other is called flat, and can be tilted, puckered or even three-dimensional. Either may be a saddle. One under which a bond of the slab has parted counts apart, as reacted. Reactions, alloying and defects weren't searched for. But for their difference, the energies are of the lower of flat and heaped, and a positive binding is a gain.", "known_errors": "This method missed our own marks against measurements. In r²SCAN+rVV10, dimers' binding on metals had a median error of 47% (0.09 eV; always guessing the measured median gives 34%), too strong in 6 of 14, with the right sign in 10 of 11 changes over 0.1 eV. Lone atoms' binding, nearly all on metals, had a median error of 26% (0.53 eV; always guessing the measured median gives 15%), too strong in 21 of 26, with the right sign in 48 of 62 changes over 0.1 eV. Whether the flat cluster of six is the lower gave the observed wetting in 50 of 59 pairs, and wrongly said 'wets' in 9 and 'does not wet' in 0, while guessing that metals alone are wetted gets 50. No nitride, silica or passivated face was among these. A search of twice the effort from another seed, on 25 random pairs of this sort, ended over 0.1 eV lower for 8 of 129 structures and as much higher for 1 (by at most 1.2 eV, or 11% of that one's binding against free atoms). It found 6 forms that the first hadn't, and missed 3. With a denser mesh (and a metal one layer thicker) or a wider sheet, the binding per atom of 12 clusters of four against free atoms moved by at most 0.09 eV (2%). Heaped less flat moved by at most 0.11 eV (10% of its mean size), but for one case whose new search missed the lowest heap, by 2.0 eV.", "energies_eV": {"binding per atom, against lone adatoms": {"r²SCAN+rVV10": 0.1, "RPBE": 0.12, "PBEsol": 0.17}, "binding of the last atom, against a lone adatom": {"r²SCAN+rVV10": 0.21, "RPBE": 0.23, "PBEsol": 0.34}, "energy per atom over the bulk metal": {"r²SCAN+rVV10": 1.31, "RPBE": 1.16, "PBEsol": 1.34}, "binding per atom, against free atoms": {"r²SCAN+rVV10": 4.68, "RPBE": 4.49, "PBEsol": 5.78}}, "agreement_on_the_sign": {"binding per atom, against lone adatoms": "all 3 methods agree"}, "forms_not_found": {"heaped": "The potentials' search gave no heaped structure, so DFT tried none."}, "structures_in_r²SCAN+rVV10": {"surface_cell_ang": [[10.07, 0.0], [-5.04, 8.72]], "flat": {"shape": "a line", "raised_atoms": 0, "distances_between_neighbours_ang": [2.26], "each_atom's_nearest_in_the_slab_ang": ["W 2.52, W 2.59", "W 2.55, W 2.56, W 2.88"], "heights_over_the_clean_slab's_highest_atom_but_H_ang": [2.07, 2.08], "largest_move_of_a_slab_atom_but_H_ang": 0.08, "bader_charge_e": -0.2, "atoms'_Hirshfeld_moments_muB": [0.0, 0.0], "moment_of_the_cell_muB": 0.0, "work_function_eV": 3.74, "binding_within_the_cluster_lifted_off_and_frozen_eV": 2.22, "binding_of_that_frozen_cluster_to_the_slab_eV": 7.13, "distance_to_its_periodic_image_ang": 8.0, "atoms_from_its_middle_ang": ["Mo -0.86 -0.73 -0.01", "Mo 0.86 0.73 0.01"], "nearest_slab_atoms_ang": ["W -1.18 0.74 -2.03", "W 1.32 2.16 -2.06", "W 1.32 -0.79 -2.00", "W -1.20 -2.25 -2.07"]}}, "lone_adatom": {"binding_against_the_free_atom_eV": {"r²SCAN+rVV10": 4.57, "RPBE": 4.38, "PBEsol": 5.61}, "in_r²SCAN+rVV10": {"each_atom's_nearest_in_the_slab_ang": ["W 2.52, W 2.52, W 2.52"], "heights_over_the_clean_slab's_highest_atom_but_H_ang": [1.89], "largest_move_of_a_slab_atom_but_H_ang": 0.03, "bader_charge_e": -0.06, "atoms'_Hirshfeld_moments_muB": [0.0], "moment_of_the_cell_muB": 0.0, "work_function_eV": 4.2}}, "free_atom's_unpaired_electrons": {"r²SCAN+rVV10": 6.0, "RPBE": 6.0, "PBEsol": 6.0}, "bulk_metal_cohesive_energy_eV": {"r²SCAN+rVV10": 5.99, "RPBE": 5.65, "PBEsol": 7.12}, "clean_slab_in_r²SCAN+rVV10": {"work_function_eV": 5.18}, "run_times": ["relaxations with a learned potential, and not DFT, 5 runs (85 to 86 atoms): 1 to 10 s each on one shared H100.", "search for a cluster's structures on the learned potential PET-MAD-S v1.6.0, 2 runs (85 to 86 atoms): 171 to 377 s each on 8 vCPUs (AMD EPYC).", "search for a cluster's structures on the learned potential PET-OMat-S v1.0.0, 2 runs (85 to 86 atoms): 125 to 317 s each on 8 vCPUs (AMD EPYC).", "r²SCAN+rVV10 points of a first look at a cluster, in the DFT code, 6 runs (85 to 86 atoms): 195 to 388 s each on 8 vCPUs (AMD EPYC, Intel Xeon).", "r²SCAN+rVV10 points of a first look at a cluster (first steps chosen on PET-MAD-S v1.6.0, corrected to them), in the DFT code, 5 runs (85 to 86 atoms): 160 to 424 s each on 8 vCPUs (AMD EPYC, Intel Xeon).", "r²SCAN+rVV10 points of a first look at a cluster (first steps chosen on PET-OMat-S v1.0.0, corrected to them), in the DFT code, 3 runs (85 to 86 atoms): 231 to 374 s each on 8 vCPUs (Intel Xeon).", "r²SCAN+rVV10 points that relax a cluster (first steps chosen on PET-MAD-S v1.6.0, corrected to them), in the DFT code (86 atoms): 175 s on 8 vCPUs (Intel Xeon).", "r²SCAN+rVV10 points that relax a cluster, with the search for lower states (first steps chosen on PET-MAD-S v1.6.0, corrected to them), in the DFT code (86 atoms): 565 s on 16 vCPUs (AMD EPYC).", "r²SCAN+rVV10 points that relax a cluster, with the search for lower states, in the DFT code, 2 runs (85 to 86 atoms): 530 to 1,302 s each on 16 vCPUs (Intel Xeon).", "RPBE points that relax a cluster, with the search for lower states (first steps chosen on PET-MAD-S v1.6.0, corrected to them), in the DFT code (86 atoms): 233 s on 16 vCPUs (AMD EPYC).", "PBEsol points that relax a cluster, with the search for lower states (first steps chosen on PET-MAD-S v1.6.0, corrected to them), in the DFT code (86 atoms): 509 s on 16 vCPUs (Intel Xeon).", "r²SCAN+rVV10 single points of a cluster lifted off its slab, with the search for lower states, in the DFT code (2 atoms): 98 s on 8 vCPUs (AMD EPYC).", "r²SCAN+rVV10 relaxation of a clean slab (84 atoms): 321 s on 16 vCPUs (AMD EPYC).", "test of whether clusters break a slab's bonds, on the learned potential PET-MAD-S v1.6.0 (88 atoms): 195 s on 4 vCPUs (AMD EPYC).", "test of whether clusters break a slab's bonds, on the learned potential PET-OMat-S v1.0.0 (88 atoms): 157 s on 4 vCPUs (AMD EPYC).", "drawing of a cluster's random starts, 14 runs (85 to 90 atoms): 2 to 4 s each on 4 vCPUs (AMD EPYC).", "RPBE relaxation of a clean slab, 2 runs (84 atoms): 19 to 276 s each on 16 vCPUs (AMD EPYC).", "RPBE points that relax a cluster, with the search for lower states, in the DFT code (85 atoms): 276 s on 16 vCPUs (Intel Xeon).", "PBEsol relaxation of a clean slab, 2 runs (84 atoms): 14 to 209 s each on 16 vCPUs (AMD EPYC).", "PBEsol points that relax a cluster, with the search for lower states, in the DFT code (85 atoms): 276 s on 16 vCPUs (Intel Xeon).", "r²SCAN+rVV10 single point of a clean slab, with the search for lower states, in the DFT code (84 atoms): 375 s on 16 vCPUs (AMD EPYC).", "r²SCAN+rVV10 states of a free atom in the DFT code (1 atoms): 25 s on 8 vCPUs (AMD EPYC).", "r²SCAN+rVV10 relaxation of a bulk metal in the DFT code (1 atoms): 9 s on 8 vCPUs (AMD EPYC).", "RPBE single point of a clean slab, with the search for lower states, in the DFT code (84 atoms): 190 s on 16 vCPUs (AMD EPYC).", "RPBE states of a free atom in the DFT code (1 atoms): 9 s on 8 vCPUs (AMD EPYC).", "RPBE relaxation of a bulk metal in the DFT code (1 atoms): 7 s on 8 vCPUs (AMD EPYC).", "PBEsol single point of a clean slab, with the search for lower states, in the DFT code (84 atoms): 194 s on 16 vCPUs (AMD EPYC).", "PBEsol states of a free atom in the DFT code (1 atoms): 10 s on 8 vCPUs (AMD EPYC).", "PBEsol relaxation of a bulk metal in the DFT code (1 atoms): 7 s on 8 vCPUs (AMD EPYC)."]}